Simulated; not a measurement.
{"material": "Pm-3m CsPbF₃(110) on P6₃/mmc BN(0001)", "family": "junctions of semiconductors and insulators", "design": {"substrate": "BN", "film": "CsPbF3", "fit": 1}, "method": "One abrupt interface between two stoichiometric slabs in vacuum, at 0 K, with the film strained to the substrate. Indices are on the axes of each space group's standard setting. Each crystal was relaxed beforehand in r²SCAN+rVV10 in VASP. The learned potential PET-MAD ranked its faces and endings, and with D3 chose the arrangement, and but for magnetic metals and some other magnets set the film's thinning and inner displacements and each slab's far face, which DFT holds as they are. r²SCAN+rVV10 in our DFT code (PAW, 480 eV, dipole correction) relaxed up to 6 Å on each side of the interface, and the same atoms of each slab alone, for up to three pairs of endings. The values are those of the pair with the highest work of separation less the cost of its two cuts, which is the potential's less what the bare slabs gain in DFT. Band edges are those of the unstrained bulk crystals in HSE06, plus any spin–orbit shift, lined up by the atoms' potentials in each slab's middle, and followed to the interface along any field there. The spin–orbit shifts of CsPbF₃ are HSE06's own, on that build. They're how far the whole zone's edges move, against the mean potential, when the coupling is turned on.", "check_against_measurements": {"summary": "The valence offsets were compared with published measurements on 103 pairs, whatever face was measured, and the conduction offsets on 40, many of them derived from measured gaps. They were 0.91 and 0.93 eV off (root mean square). Half of the valence offsets were within 0.38 eV, but 19 missed by over 1 eV, and the worst by 3.9 eV. Sorted afterwards, those with a face that is said to be made neutral by a partly filled plane, or with a warning of a field, did no better than predicting no change, and those with a gap of over 6 eV were about 1.2 eV off. The work and the dipole are unchecked. About a fifth of the library was added after this comparison: most of its magnets, ordered alloys and semimetals, every crystal of over 24 atoms, and those with Pr, Nd or a noble gas.", "properties": {"valence offset": {"bar": "missed, with a mean error in a change of 0.92 eV, against a bar of 0.35 and 1.76 for predicting no change", "least_change_taken_as_resolved": "0.95 eV"}, "conduction offset": {"bar": "missed, with a mean error in a change of 0.70 eV, against a bar of 0.35 and 1.42 for predicting no change", "least_change_taken_as_resolved": "0.95 eV"}}}, "warnings": ["Nothing tests how far the two crystals would react in time, or whether this interface could be grown. Other faces, endings or oxygen contents can give very different values."], "caution": "Some of these results are doubtful; see the notes after them.", "substrate": {"formula": "BN", "space_group": "P6_3/mmc", "lattice_lengths_A": [2.502, 2.502, 6.471], "face": "(0001)", "cells_in_the_ending": 1, "outer_planes_before_relaxing": "BN, BN at 3.2 Å", "on_the_relaxed_bare_face": "each element's outermost atom lies at a depth of 0.0 Å for B and 0.0 Å for N", "hse06_gap_eV": 5.5, "r2scan_rvv10_gap_without_spin_orbit_coupling_eV": 4.72, "spin_orbit_coupling_included": false, "bare_ionisation_energy_eV": 6.57, "bare_electron_affinity_eV": 1.07}, "film": {"formula": "CsPbF3", "space_group": "Pm-3m", "lattice_lengths_A": [4.801, 4.801, 4.801], "face": "(110)", "cells_in_the_ending": 1, "outer_planes_before_relaxing": "F, CsPbF at 1.7 Å (the cut goes through a plane of F₂, and leaves it partly filled, with F)", "on_the_relaxed_bare_face": "each element's outermost atom lies at a depth of 0.0 Å for F, 0.6 Å for Pb and 1.0 Å for Cs", "note": "The lattice lengths are the unstrained crystal's, and the bare levels the strained film's.", "hse06_gap_eV": 2.59, "r2scan_rvv10_gap_without_spin_orbit_coupling_eV": 3.04, "spin_orbit_coupling_included": true, "bare_ionisation_energy_eV": 4.83, "bare_electron_affinity_eV": 2.24}, "fit": "2 cells of CsPbF₃(110) on 12 of BN(0001), with [001] along [11-20], in 65.1 Å² and 204 atoms; the film is strained by +4.2% and −4.3% in the plane and +0.5% along its normal", "values": {"valence_offset_eV": 1.88, "conduction_offset_eV": -1.03, "work_of_separation_J_per_m2": 0.28, "shortest_distance_across_A": 2.82, "interface_dipole_eV": 0.15, "alignment": "straddling (type I), with the lower conduction edge in CsPbF₃ and the higher valence edge in CsPbF₃"}, "standard_errors": {}, "definitions": {"valence_offset_eV": "The film's valence edge less the substrate's.", "conduction_offset_eV": "The film's conduction edge less the substrate's.", "work_of_separation_J_per_m2": "The energy to part the interface into two relaxed slabs, with the film still strained.", "shortest_distance_across_A": "The shortest distance between an atom of the substrate and one of the film.", "interface_dipole_eV": "How far joining raises the film's levels against the substrate's, from where a common vacuum level puts them."}, "search": ["the learned potential PET-MAD, with D3's dispersion, relaxed 32 placings, and has a work of separation of 0.29 J/m² for this one", "BN ends, before relaxing and in one cell of its face, in BN, BN at 3.2 Å", "CsPbF₃ ends, before relaxing and in one cell of its face, in F, CsPbF at 1.7 Å (the cut goes through a plane of F₂, and leaves it partly filled, with F)"], "other_endings": [], "bonding": "shortest distance across 2.82 Å (F–B, the film's atom first); contacts within 1.17 times their covalent radii and 0.7 Å of both atoms' shortest: Cs–N 1.5 per nm² at 3.68 Å, Cs–B 1.5 per nm² at 3.72 Å", "structure": {"cell_A": [[-5.005, 0.0, 0.0], [0.0, -13.002, 0.0], [0.0, 0.0, 51.2]], "symbols": "B N B N B N B N B N B N B N B N B N B N B N B N B N B N B N B N B N B N B N B N B N B N B N B N B N B N B N B N B N B N B N B N B N B N B N B N B N B N B N B N B N B N B N B N B N B N B N B N B N B N B N B N B N B N B N B N B N B N B N B N B N B N B N B N B N B N B N B N B N B N B N B N F Cs Pb F F F Cs Pb F F F Cs Pb F F F Cs Pb F F F Cs Pb F F F Cs Pb F F F Cs Pb F F F Cs Pb F F F Cs Pb F F F Cs Pb F F F Cs Pb F F F Cs Pb F F", "substrate_atoms": 144, "positions_from_the_learned_potential_A": [[-3.74, -9.39, 6.74], [-2.49, -10.11, 6.74], [-2.51, -10.12, 10.07], [-3.76, -9.4, 10.07], [-3.75, -9.39, 13.43], [-2.5, -10.11, 13.43], [-2.5, -10.11, 16.67], [-3.75, -9.39, 16.67], [-3.76, -9.4, 20.03], [-2.51, -10.12, 20.03], [-2.57, -10.14, 23.39], [-3.83, -9.42, 23.42], [-1.23, -9.39, 6.74], [-4.99, -10.11, 6.74], [-0.01, -10.12, 10.07], [-1.26, -9.4, 10.07], [-1.25, -9.39, 13.43], [-0.0, -10.11, 13.43], [-0.0, -10.11, 16.67], [-1.25, -9.39, 16.67], [-1.26, -9.4, 20.03], [-0.01, -10.12, 20.03], [-0.07, -10.14, 23.4], [-1.32, -9.42, 23.38], [-2.49, -7.22, 6.74], [-1.23, -7.95, 6.74], [-1.26, -7.96, 10.07], [-2.51, -7.23, 10.07], [-2.5, -7.22, 13.43], [-1.25, -7.95, 13.43], [-1.25, -7.95, 16.67], [-2.5, -7.22, 16.67], [-2.51, -7.23, 20.03], [-1.26, -7.95, 20.03], [-1.32, -7.97, 23.39], [-2.58, -7.25, 23.41], [-3.74, -5.06, 6.74], [-2.49, -5.78, 6.74], [-2.51, -5.79, 10.07], [-3.76, -5.07, 10.07], [-3.75, -5.06, 13.43], [-2.5, -5.78, 13.43], [-2.5, -5.78, 16.67], [-3.75, -5.06, 16.67], [-3.76, -5.06, 20.03], [-2.51, -5.78, 20.03], [-2.57, -5.8, 23.38], [-3.83, -5.08, 23.41], [-4.99, -7.22, 6.74], [-3.74, -7.95, 6.74], [-3.76, -7.96, 10.07], [-0.01, -7.23, 10.07], [-0.0, -7.22, 13.43], [-3.75, -7.95, 13.43], [-3.75, -7.95, 16.67], [-0.0, -7.22, 16.67], [-0.01, -7.23, 20.03], [-3.76, -7.95, 20.03], [-3.83, -7.97, 23.41], [-0.07, -7.25, 23.41], [-1.23, -5.06, 6.74], [-4.99, -5.78, 6.74], [-0.01, -5.79, 10.07], [-1.26, -5.07, 10.07], [-1.25, -5.06, 13.43], [-0.0, -5.78, 13.43], [-0.0, -5.78, 16.67], [-1.25, -5.06, 16.67], [-1.26, -5.06, 20.03], [-0.01, -5.78, 20.03], [-0.08, -5.8, 23.38], [-1.32, -5.09, 23.33], [-2.49, -2.89, 6.74], [-1.23, -3.61, 6.74], [-1.26, -3.62, 10.07], [-2.51, -2.9, 10.07], [-2.5, -2.89, 13.43], [-1.25, -3.61, 13.43], [-1.25, -3.61, 16.67], [-2.5, -2.89, 16.67], [-2.51, -2.89, 20.03], [-1.26, -3.62, 20.03], [-1.33, -3.64, 23.39], [-2.58, -2.92, 23.39], [-3.74, -0.72, 6.74], [-2.49, -1.44, 6.74], [-2.51, -1.45, 10.07], [-3.76, -0.73, 10.07], [-3.75, -0.72, 13.43], [-2.5, -1.44, 13.43], [-2.5, -1.44, 16.67], [-3.75, -0.72, 16.67], [-3.76, -0.73, 20.03], [-2.51, -1.45, 20.03], [-2.58, -1.47, 23.39], [-3.83, -0.75, 23.4], [-4.99, -2.89, 6.74], [-3.74, -3.61, 6.74], [-3.76, -3.62, 10.07], [-0.01, -2.9, 10.07], [-5.0, -2.89, 13.43], [-3.75, -3.61, 13.43], [-3.75, -3.61, 16.67], [-5.0, -2.89, 16.67], [-0.01, -2.89, 20.03], [-3.76, -3.62, 20.03], [-3.83, -3.64, 23.4], [-0.08, -2.92, 23.4], [-1.23, -0.72, 6.74], [-4.99, -1.44, 6.74], [-0.01, -1.45, 10.07], [-1.26, -0.73, 10.07], [-1.25, -0.72, 13.43], [-0.0, -1.44, 13.43], [-0.0, -1.44, 16.67], [-1.25, -0.72, 16.67], [-1.26, -0.73, 20.03], [-0.01, -1.45, 20.03], [-0.07, -1.47, 23.4], [-1.33, -0.75, 23.4], [-2.49, -11.56, 6.74], [-1.23, -12.28, 6.74], [-1.26, -12.29, 10.07], [-2.51, -11.57, 10.07], [-2.5, -11.56, 13.43], [-1.25, -12.28, 13.43], [-1.25, -12.28, 16.67], [-2.5, -11.56, 16.67], [-2.51, -11.56, 20.03], [-1.26, -12.28, 20.03], [-1.33, -12.3, 23.39], [-2.58, -11.59, 23.37], [-4.99, -11.56, 6.74], [-3.74, -12.28, 6.74], [-3.76, -12.29, 10.07], [-0.01, -11.57, 10.07], [-5.0, -11.56, 13.43], [-3.75, -12.28, 13.43], [-3.75, -12.28, 16.67], [-5.0, -11.56, 16.67], [-0.01, -11.56, 20.03], [-3.76, -12.28, 20.03], [-3.83, -12.31, 23.37], [-0.07, -11.58, 23.39], [-1.52, -0.99, 44.46], [-4.03, -2.07, 43.48], [-1.63, -11.85, 43.8], [-4.38, -11.86, 43.39], [-1.7, -3.6, 42.07], [-1.86, -12.93, 41.88], [-4.09, -11.63, 40.32], [-1.47, -1.88, 40.41], [-3.77, -1.92, 40.23], [-1.57, -0.23, 38.68], [-1.57, -3.48, 38.68], [-4.07, -1.86, 36.98], [-1.57, -11.61, 36.98], [-4.07, -11.61, 36.98], [-1.57, -3.48, 35.27], [-1.57, -0.23, 35.27], [-4.07, -11.61, 33.56], [-1.57, -1.86, 33.56], [-4.07, -1.86, 33.56], [-1.57, -0.23, 31.86], [-1.57, -3.48, 31.86], [-4.17, -1.87, 30.23], [-1.65, -11.62, 30.13], [-4.35, -11.69, 30.3], [-1.87, -3.14, 28.72], [-1.42, -0.35, 28.48], [-4.09, -11.86, 27.02], [-1.62, -2.1, 26.79], [-4.36, -2.21, 27.11], [-1.52, -4.24, 26.14], [-1.52, -7.49, 44.46], [-4.03, -8.58, 43.48], [-1.63, -5.35, 43.8], [-4.38, -5.36, 43.39], [-1.7, -10.1, 42.07], [-1.86, -6.43, 41.88], [-4.09, -5.13, 40.32], [-1.47, -8.38, 40.41], [-3.77, -8.42, 40.23], [-1.57, -6.73, 38.68], [-1.57, -9.98, 38.68], [-4.07, -8.36, 36.98], [-1.57, -5.11, 36.98], [-4.07, -5.11, 36.98], [-1.57, -9.98, 35.27], [-1.57, -6.73, 35.27], [-4.07, -5.11, 33.56], [-1.57, -8.36, 33.56], [-4.07, -8.36, 33.56], [-1.57, -6.73, 31.86], [-1.57, -9.98, 31.86], [-3.96, -8.38, 30.23], [-1.47, -5.13, 30.14], [-3.77, -5.19, 30.3], [-1.26, -9.63, 28.72], [-1.69, -6.84, 28.47], [-4.03, -5.36, 27.07], [-1.5, -8.59, 26.78], [-3.77, -8.7, 27.11], [-1.59, -10.74, 26.14]], "relaxed_positions_A": [[-3.74, -9.39, 6.74], [-2.49, -10.11, 6.74], [-2.51, -10.12, 10.07], [-3.76, -9.4, 10.07], [-3.75, -9.39, 13.43], [-2.5, -10.11, 13.43], [-2.5, -10.11, 16.67], [-3.75, -9.39, 16.67], [-3.76, -9.4, 20.02], [-2.51, -10.12, 20.02], [-2.57, -10.14, 23.37], [-3.82, -9.42, 23.39], [-1.23, -9.39, 6.74], [-4.99, -10.11, 6.74], [-0.01, -10.12, 10.07], [-1.26, -9.4, 10.07], [-1.25, -9.39, 13.43], [0.0, -10.11, 13.43], [0.0, -10.11, 16.67], [-1.25, -9.39, 16.67], [-1.26, -9.4, 20.02], [-0.01, -10.12, 20.02], [-0.07, -10.14, 23.37], [-1.32, -9.41, 23.35], [-2.49, -7.22, 6.74], [-1.23, -7.95, 6.74], [-1.26, -7.96, 10.07], [-2.51, -7.23, 10.07], [-2.5, -7.22, 13.43], [-1.25, -7.95, 13.43], [-1.25, -7.95, 16.67], [-2.5, -7.22, 16.67], [-2.51, -7.23, 20.02], [-1.26, -7.95, 20.02], [-1.32, -7.97, 23.35], [-2.57, -7.25, 23.38], [-3.74, -5.06, 6.74], [-2.49, -5.78, 6.74], [-2.51, -5.79, 10.07], [-3.76, -5.07, 10.07], [-3.75, -5.06, 13.43], [-2.5, -5.78, 13.43], [-2.5, -5.78, 16.67], [-3.75, -5.06, 16.67], [-3.76, -5.06, 20.02], [-2.51, -5.79, 20.02], [-2.57, -5.8, 23.36], [-3.82, -5.08, 23.38], [-4.99, -7.22, 6.74], [-3.74, -7.95, 6.74], [-3.76, -7.96, 10.07], [-0.01, -7.23, 10.07], [0.0, -7.22, 13.43], [-3.75, -7.95, 13.43], [-3.75, -7.95, 16.67], [0.0, -7.22, 16.67], [-0.01, -7.23, 20.02], [-3.76, -7.95, 20.02], [-3.82, -7.97, 23.38], [-0.07, -7.25, 23.37], [-1.23, -5.06, 6.74], [-4.99, -5.78, 6.74], [-0.01, -5.79, 10.07], [-1.26, -5.07, 10.07], [-1.25, -5.06, 13.43], [0.0, -5.78, 13.43], [0.0, -5.78, 16.67], [-1.25, -5.06, 16.67], [-1.26, -5.06, 20.02], [-0.01, -5.79, 20.02], [-0.07, -5.8, 23.35], [-1.32, -5.08, 23.31], [-2.49, -2.89, 6.74], [-1.23, -3.61, 6.74], [-1.26, -3.62, 10.07], [-2.51, -2.9, 10.07], [-2.5, -2.89, 13.43], [-1.25, -3.61, 13.43], [-1.25, -3.61, 16.67], [-2.5, -2.89, 16.67], [-2.51, -2.9, 20.02], [-1.26, -3.62, 20.02], [-1.32, -3.64, 23.38], [-2.57, -2.91, 23.37], [-3.74, -0.72, 6.74], [-2.49, -1.44, 6.74], [-2.51, -1.45, 10.07], [-3.76, -0.73, 10.07], [-3.75, -0.72, 13.43], [-2.5, -1.44, 13.43], [-2.5, -1.44, 16.67], [-3.75, -0.72, 16.67], [-3.76, -0.73, 20.02], [-2.51, -1.45, 20.02], [-2.57, -1.47, 23.37], [-3.82, -0.75, 23.37], [-4.99, -2.89, 6.74], [-3.74, -3.61, 6.74], [-3.76, -3.62, 10.07], [-0.01, -2.9, 10.07], [-5.0, -2.89, 13.43], [-3.75, -3.61, 13.43], [-3.75, -3.61, 16.67], [-5.0, -2.89, 16.67], [-0.01, -2.9, 20.02], [-3.76, -3.62, 20.02], [-3.82, -3.64, 23.38], [-0.07, -2.92, 23.39], [-1.23, -0.72, 6.74], [-4.99, -1.44, 6.74], [-0.01, -1.45, 10.07], [-1.26, -0.73, 10.07], [-1.25, -0.72, 13.43], [0.0, -1.44, 13.43], [0.0, -1.44, 16.67], [-1.25, -0.72, 16.67], [-1.26, -0.73, 20.02], [-0.01, -1.45, 20.02], [-0.07, -1.47, 23.38], [-1.32, -0.75, 23.38], [-2.49, -11.56, 6.74], [-1.23, -12.28, 6.74], [-1.26, -12.29, 10.07], [-2.51, -11.57, 10.07], [-2.5, -11.56, 13.43], [-1.25, -12.28, 13.43], [-1.25, -12.28, 16.67], [-2.5, -11.56, 16.67], [-2.51, -11.56, 20.02], [-1.26, -12.29, 20.02], [-1.32, -12.3, 23.36], [-2.57, -11.58, 23.34], [-4.99, -11.56, 6.74], [-3.74, -12.28, 6.74], [-3.76, -12.29, 10.07], [-0.01, -11.57, 10.07], [-5.0, -11.56, 13.43], [-3.75, -12.28, 13.43], [-3.75, -12.28, 16.67], [-5.0, -11.56, 16.67], [-0.01, -11.56, 20.02], [-3.76, -12.29, 20.02], [-3.82, -12.3, 23.35], [-0.07, -11.58, 23.36], [-1.52, -0.98, 44.4], [-4.03, -2.07, 43.42], [-1.63, -11.84, 43.74], [-4.37, -11.86, 43.34], [-1.69, -3.6, 42.01], [-1.86, -12.92, 41.82], [-4.08, -11.62, 40.26], [-1.46, -1.88, 40.35], [-3.76, -1.91, 40.18], [-1.56, -0.22, 38.62], [-1.56, -3.48, 38.62], [-4.06, -1.85, 36.92], [-1.56, -11.6, 36.92], [-4.06, -11.6, 36.92], [-1.56, -3.48, 35.21], [-1.56, -0.22, 35.21], [-4.06, -11.6, 33.5], [-1.56, -1.85, 33.5], [-4.06, -1.85, 33.5], [-1.56, -0.22, 31.8], [-1.56, -3.48, 31.8], [-4.16, -1.87, 30.21], [-1.66, -11.62, 30.1], [-4.39, -11.68, 30.29], [-1.89, -3.13, 28.69], [-1.38, -0.37, 28.46], [-4.11, -11.85, 27.03], [-1.61, -2.09, 26.77], [-4.36, -2.21, 27.1], [-1.51, -4.24, 26.13], [-1.52, -7.48, 44.4], [-4.03, -8.57, 43.42], [-1.63, -5.34, 43.74], [-4.37, -5.36, 43.34], [-1.69, -10.1, 42.01], [-1.86, -6.42, 41.82], [-4.08, -5.12, 40.26], [-1.46, -8.38, 40.35], [-3.76, -8.41, 40.18], [-1.56, -6.73, 38.62], [-1.56, -9.98, 38.62], [-4.06, -8.35, 36.92], [-1.56, -5.1, 36.92], [-4.06, -5.1, 36.92], [-1.56, -9.98, 35.21], [-1.56, -6.73, 35.21], [-4.06, -5.1, 33.5], [-1.56, -8.35, 33.5], [-4.06, -8.35, 33.5], [-1.56, -6.73, 31.8], [-1.56, -9.98, 31.8], [-3.96, -8.37, 30.21], [-1.46, -5.12, 30.1], [-3.73, -5.18, 30.3], [-1.24, -9.62, 28.69], [-1.73, -6.86, 28.45], [-4.02, -5.34, 27.05], [-1.51, -8.59, 26.76], [-3.77, -8.71, 27.1], [-1.61, -10.76, 26.15]], "largest_force_eV_per_A": 0.038}, "notes_on_the_results": {"warnings": ["CsPbF₃'s bare levels, and so the dipole, are those of its partly filled plane, and may be far from a real surface's. So may the line-up, where the crystals hardly bond.", "The joined cell has rearranged, moving an atom of F in CsPbF₃ by 1.4 Å, and another search could end elsewhere.", "Alone, the slab of CsPbF₃ has rearranged, moving an atom of F by 1.4 Å, much as in the joined cell. Its bare levels are that slab's, and the work is measured against it.", "In the joined cell, through much of the slab of CsPbF₃, some distances between neighbours have changed by about 0.4 Å beyond any strain, so it may no longer have the structure that is named.", "The comparison with measurements had no search of the whole zone, and took every spin–orbit shift from r²SCAN, so it doesn't test how the edges of CsPbF₃ are found here."]}, "run_times": ["structure search with the learned potential PET-MAD and D3 (204 atoms): 759 s on 16 vCPUs (AMD EPYC).", "r²SCAN+rVV10 potentials and edges of a bulk crystal in our DFT code, 2 runs (4 to 5 atoms): 3 to 5 s each on 16 vCPUs (AMD EPYC).", "HSE06 band edges of a bulk crystal in our DFT code, 2 runs (4 to 5 atoms): 4 to 5 s each on 16 vCPUs (AMD EPYC).", "r²SCAN+rVV10 relaxation of a slab in our DFT code, 3 runs (60 to 204 atoms): 75 to 336 s each on 16 vCPUs (AMD EPYC, Intel Xeon).", "r²SCAN+rVV10 single point of a slab in our DFT code, 3 runs (60 to 204 atoms): 32 to 282 s each on 16 vCPUs (AMD EPYC, Intel Xeon).", "HSE06 band edges of BN, at listed points and over the zone, in our DFT code (4 atoms): 6 s on 16 vCPUs (AMD EPYC).", "HSE06 band edges of CsPbF₃, at listed points and over the zone, in our DFT code (5 atoms): 9 s on 16 vCPUs (AMD EPYC).", "HSE06 band edges of CsPbF₃ over the zone, without and with spin–orbit coupling, each started from r²SCAN, in our DFT code (5 atoms): 24 s on 16 vCPUs (Intel Xeon)."]}